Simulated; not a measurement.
{"reaction": "Al(C2H5)2(CH3O) + CH3OH → Al(C2H5)(CH3O)2 + C2H6", "what": "Protolysis in the gas: the CH3O of CH3OH takes the place of C2H5 on Al, and that leaves with its H.", "about": "One reaction of two uncharged molecules in the gas. The first is a precursor for atomic layer or chemical vapour deposition, a fragment of one or the product of its earlier exchanges, and the other a co-reactant, etchant, by-product or radical that it may meet. Such reactions run where doses overlap, and are only analogues of those on a surface. The reaction was listed by rule, so the same pair may react faster in another way, and its molecules may never have been made. Each is taken as a monomer, though some, such as BH3 and many of Al's, dimerise. Formulas show which atoms are joined, and no multiple bonds.", "method": {"program": "PySCF 2.15.1, in Gaussian basis sets with density fitting. Elements beyond Kr have scalar-relativistic core potentials, and lighter ones no relativity.", "search": "The learned potential OrbMol-v2 searched each molecule's shapes, conformers and spins. It sought the path from random guesses with the bonds half made, and by drawing the free molecules together, and followed each saddle down on both sides. Isomers of one complex are taken to interconvert freely.", "structures": "The lowest few forms of each molecule and the lowest path's saddles were relaxed in ωB97X-D3(BJ), in def2-TZVP with def2-SVP on C and H. So were that path's intermediates, and the reactants' complex and the deepest one where the potential binds them by over 34 kJ/mol, in one whole spin. That functional also gave the harmonic vibrations (by finite differences), the dipoles, the Mayer bond orders and the Hirshfeld charges, whose free atoms are spherical, spin-restricted Hartree–Fock ones.", "energies": "Single points on those structures in def2-TZVPD, with no counterpoise correction. ωB97M-V is the main method, and each molecule has the spin that is lowest in it. Open shells are unrestricted, and so is a singlet saddle, pair's complex or molecule with a partly filled d shell, where ωB97X-D3(BJ) finds that lower. Those states were tested for stability only in that functional, from which the others start. The d⁰ molecules of Cr, Ru and Os were tested too, unless a doubt says otherwise, but are taken as open shells only where all four functionals prefer that by 8 kJ/mol or more, since exact exchange favours it. Other singlet molecules are restricted and untested. r²SCAN has no exact exchange, and usually puts barriers too low. Spin–orbit coupling is left out, but for the levels of free O, OH and halogen atoms, which are from separate first-order PBE0 runs in our DFT code.", "CCSD(T)": "On restricted Hartree–Fock orbitals with a frozen core, in def2-TZVPP, plus MP2's change on going to def2-QZVPP. It isn't extrapolated to a complete basis. Transition metals' outer s and p shells, and the d shells of Ga to Br and In to I, are correlated in these valence bases with no counterpoise correction, which overbinds their saddles and complexes (by up to 26 kJ/mol, or 39%, in a few tests in MP2).", "thermal_terms": "Ideal gases at 1 bar, of rigid rotors with unscaled harmonic vibrations, each in one conformer. The entropy of modes under about 100 cm⁻¹ is damped by Grimme's formula. All the methods share these terms.", "rates": "Transition-state theory from the free reactants over each saddle, with Eckart's tunnelling. That is in series with their meeting, as hard spheres 5 Å across, and with the products' parting, by detailed balance with such a meeting (or for a single product, with its falling apart at kT/h). They're forward rates, in the limit of high pressure, with any complex in a steady state. An error of 10 kJ/mol changes one eightfold at 300 °C. The shared entropies' error can be tenfold too, and isn't in the spread."}, "known_errors": ["Against measurements on small molecules, ωB97M-V missed three of our five marks. Its reaction enthalpies are off by 7 kJ/mol on average (8%) in 27 cases with no transition metal, which passed, and by 20 (24%) in 14 with one, which missed. Its 16 rates of abstraction are off threefold on average, which passed. Its 12 other rates are off twentyfold, and their changes between like cases by 106%, which missed. The worst are its only two of transition metals: Ti(NMe2)4 with NH3 is ten million times too slow, for no known reason, and Fe(CO)4 with H2, which changes spin, 20,000 times too fast. Its 20 activation energies are off by 7 kJ/mol (42%), which missed. In that order CCSD(T), which lacks that Ti case, is off by 6%, 16%, elevenfold, eightfold and 21%. Four more cases have no calculated rate. Nearly all the rates are of silanes and germanes, and none is of Mo, W, Ru, Rh or Ir, nor of an exchange between centres, a silylation, an addition to an oxo or a transfer of O.", "In 47 random cases with a rate, most of them small, a separate search from other random starts gave one over ten times higher in 1 (2%), by 300,000 times, and over ten times lower in 2.", "DFT refines only the potential's lowest saddle for a stage, unless that fails. "], "molecules": {"Al(C2H5)2(CH3O)": {"spin": "singlet", "reacting_bonds": ["Al–C 1.96 Å, order 1.03"], "charges_e": ["Al +0.60"], "dipole_D": 1.1, "symmetry_number": 1}, "CH3OH": {"spin": "singlet", "reacting_bonds": ["H–O 0.96 Å, order 0.98"], "dipole_D": 1.78, "symmetry_number": 1}, "Al(C2H5)(CH3O)2": {"spin": "singlet", "reacting_bonds": ["Al–O 1.69 Å, order 1.16"], "charges_e": ["Al +0.65"], "dipole_D": 1.13, "symmetry_number": 1}, "C2H6": {"spin": "singlet", "reacting_bonds": ["H–C 1.10 Å, order 0.98"], "dipole_D": 0.0, "symmetry_number": 6}}, "reaction_enthalpy_at_298_K_kJ_mol": {"ωB97M-V": -146.5, "PW6B95-D3(BJ)": -149.2, "PBE0-D3(BJ)": -141.0, "r²SCAN-D4": -151.0, "CCSD(T)": -149.0, "range": "10.0 kJ/mol, 7% of their mean size", "signs": "agree"}, "of_which_zero_point_kJ_mol": 3.2, "reaction_entropy_at_298_K_J_mol_K": -14.9, "ωB97M-V_reaction_free_energy_at_1_bar_kJ_mol": {"100 °C": -140.8, "200 °C": -139.0, "300 °C": -137.0, "400 °C": -134.9}, "paths": [{"whole_spin": "singlet", "tries": 208, "path": "The lowest found. A lower one may exist.", "stages": [{"saddle_between": "the reactants' complex and the products' complex, by descents on the potential, whose saddle is like this one", "imaginary_mode_cm-1": "1266i", "enthalpy_over_the_free_reactants_at_298_K_kJ_mol": {"ωB97M-V": -18.3, "PW6B95-D3(BJ)": -16.9, "PBE0-D3(BJ)": -26.1, "r²SCAN-D4": -36.9, "CCSD(T)": -16.9, "range": "20.0 kJ/mol, 87% of their mean size", "signs": "agree"}, "of_which_zero_point_kJ_mol": -3.6, "entropy_at_298_K_J_mol_K": -170.1, "parting": ["Al–C 2.12 Å, order 0.68", "H–O 1.18 Å, order 0.49"], "forming": ["Al–O 1.87 Å, order 0.62", "H–C 1.50 Å, order 0.33"], "other_bonds_between_the_two": ["Al–H 1.79 Å, order 0.14"], "charge_on_the_first_reactants_atoms_e": -0.04, "structure_Å": "Al 0.00 0.00 0.00; C 1.51 0.53 -1.11; H 1.44 1.61 -1.35; H 2.44 0.43 -0.53; C 1.61 -0.29 -2.41; H 2.46 0.00 -3.04; H 1.71 -1.37 -2.20; H 0.70 -0.18 -3.03; C -1.80 -0.30 -1.09; H -1.90 -0.95 -1.98; H -1.53 0.68 -1.54; C -3.12 -0.16 -0.33; H -3.94 0.23 -0.97; H -3.46 -1.14 0.06; H -3.02 0.51 0.53; C 0.16 1.95 2.03; H -0.59 2.77 2.06; H 0.48 1.76 3.07; H 1.03 2.33 1.47; O -0.39 0.79 1.46; C -0.54 -2.42 1.52; H 0.34 -2.46 2.17; H -1.32 -1.81 2.02; H -0.91 -3.44 1.35; O -0.17 -1.84 0.26; H -1.05 -1.39 -0.38"}], "lowest_complexes_found": [{"what": "the reactants' complex", "enthalpy_over_the_free_reactants_at_298_K_kJ_mol": {"ωB97M-V": -83.7, "PW6B95-D3(BJ)": -81.1, "PBE0-D3(BJ)": -81.3, "r²SCAN-D4": -84.8, "range": "3.7 kJ/mol, 4% of their mean size", "signs": "agree"}, "entropy_at_298_K_J_mol_K": -164.8, "parting": ["Al–C 1.96 Å, order 1.01", "H–O 0.98 Å, order 0.90"], "forming": ["Al–O 1.99 Å, order 0.48", "H–C 3.57 Å, order 0.00"], "charge_on_the_first_reactants_atoms_e": -0.26}]}], "rates": {"°C": [100, 200, 300, 400], "log10_rate_constant_cm3_per_molecule_and_s": {"ωB97M-V": [-12.8, -13.2, -13.5, -13.6], "PW6B95-D3(BJ)": [-13.0, -13.4, -13.6, -13.7], "PBE0-D3(BJ)": [-11.7, -12.4, -12.8, -13.0], "r²SCAN-D4": [-10.3, -11.2, -11.8, -12.2], "CCSD(T)": [-13.0, -13.4, -13.6, -13.7], "range": [2.7, 2.2, 1.8, 1.5]}, "ωB97M-V_log10_chance_per_collision": [-3.5, -3.9, -4.2, -4.4], "ωB97M-V_limited_at_300_°C_by": "a saddle", "ωB97M-V_tunnelling_factor_at_the_highest_saddle": [1.0, 1.0, 1.0, 1.0]}, "doubts": ["Some of these results are doubtful; see the notes after them."], "notes_on_the_results": {"doubts": ["Its highest saddle lies below the free reactants in electronic energy, where transition-state theory overstates the rate. No barrier was sought on the way into the complex before it."]}, "run_times": ["search over shapes, conformers and spins, with the learned potential OrbMol-v2, 4 runs (6 to 20 atoms): 12 to 56 s each on 4 vCPUs (AMD EPYC, Intel Xeon).", "ωB97X-D3(BJ) relaxations and vibrations, and single points in four functionals, in PySCF, 2 runs (18 to 20 atoms): 918 to 970 s each on 8 vCPUs (AMD EPYC, Intel Xeon).", "ωB97X-D3(BJ) relaxations and vibrations, and single points in four functionals, in PySCF, 2 runs (6 to 8 atoms): 31 to 34 s each on 4 vCPUs (AMD EPYC).", "search for a reaction's path, with the learned potential OrbMol-v2, 2 runs (26 atoms): 1,179 to 1,718 s each on 16 vCPUs (AMD EPYC).", "ωB97X-D3(BJ) saddle search and vibrations, and single points in four functionals, in PySCF (26 atoms): 2,644 s on 8 vCPUs (AMD EPYC).", "ωB97X-D3(BJ) relaxation of a complex, its vibrations, and single points in four functionals, in PySCF (26 atoms): 3,533 s on 8 vCPUs (AMD EPYC).", "CCSD(T) in a triple-zeta basis, and MP2 in that and a quadruple-zeta one, in PySCF (26 atoms): 6,110 s on 32 vCPUs (AMD EPYC).", "CCSD(T) in a triple-zeta basis, and MP2 in that and a quadruple-zeta one, in PySCF, 2 runs (18 to 20 atoms): 1,994 to 2,722 s each on 16 vCPUs (AMD EPYC).", "CCSD(T) in a triple-zeta basis, and MP2 in that and a quadruple-zeta one, in PySCF, 2 runs (6 to 8 atoms): 21 to 32 s each on 4 vCPUs (AMD EPYC, Intel Xeon)."]}